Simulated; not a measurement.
{"series": "Wet etching by HF with H₃PO₄, with 3 further water molecules: Si–NH₂, with NH₂ or OH on the centre", "what_changes": "the number of OH groups on the centre", "about": "These values are gathered from the members' own records, and the series may have further members that aren't given here. A pair of members is compared in the methods that have both. The methods disagree on it if two put it in opposite orders, each by more than any stated margin, and it's otherwise too close to tell if one is within that margin. Signs are counted likewise. A percentage is null where the mean size is within the margin. Agreement between methods doesn't show that they're right.", "quantities": [{"quantity": "the free-energy barrier at 25 °C, in kJ/mol, as the largest rise from the separate reactants, their complex or an intermediate", "methods_and_checks": ["Each cluster is a free molecule, whose name gives the bond that breaks after a dash, or as atoms 1 and 2 of its SMILES, and one step's rate isn't a film's etch rate. The functionals' values are def2-TZVPD single points by PySCF 2.15.1, in SMD water unless another continuum is named, on B3LYP-D4's structures, which a learned potential proposed, and with B3LYP-D4's vibrations. Any CCSD(T) is Psi4 1.11's DLPNO, with MP2's correction to the basis limit and ωB97M-V's solvation. The separate reactants are the cluster alone, and the etchant with its waters, each at 1 mol/L but for water, which is pure. Every method's barrier is along the path whose top is the lowest found by ωB97M-V, though it may start from a minimum beside that path, and every method's highest free energy is on that same path, which needn't be the lowest by the other methods. These calculations missed their check against measurements. ωB97M-V's barriers are 13 kJ/mol (17%) off on average for molecules in water, and order 49 of 53 clearly different pairs rightly, but its differences are about as far off as the measured ones are large. Against films' etch rates it's 27 kJ/mol (30%) off for Si, Ge and their compounds, and 44 (54%) too low for metals' oxides. It orders only 24 of 35 clear pairs of films rightly, and wrongly makes nitride faster than silica in dilute HF, and Ge slower than Si in H₂O₂.", "The etchant's parts start together, and the cost of bringing them together from a dilute bath is left out."], "members": [{"member": "Si(NH₂)₃–NH₂", "note": "Associative. Its zero leaves out the coming together of HF and H₃PO₄ from a dilute bath, whose free energy is +3 kJ/mol by ωB97M-V at 1 mol/L, from three waters round each. Its record lists a doubt.", "ωB97M-V": 40.2, "PBE0-D3(BJ)": 43.7, "r²SCAN-D4": 38.8, "LC-ωPBE-D3(BJ)": 41.5, "ωB97M-V in C-PCM": 41.3}, {"member": "Si(NH₂)₂(OH)–NH₂", "note": "Associative. Its zero leaves out the coming together of HF and H₃PO₄ from a dilute bath, whose free energy is +3 kJ/mol by ωB97M-V at 1 mol/L, from three waters round each.", "ωB97M-V": 43.0, "PBE0-D3(BJ)": 43.0, "r²SCAN-D4": 41.9, "LC-ωPBE-D3(BJ)": 42.2, "ωB97M-V in C-PCM": 56.9}, {"member": "Si(NH₂)(OH)₂–NH₂", "note": "Associative. Its zero leaves out the coming together of HF and H₃PO₄ from a dilute bath, whose free energy is +3 kJ/mol by ωB97M-V at 1 mol/L, from three waters round each.", "ωB97M-V": 62.8, "PBE0-D3(BJ)": 59.8, "r²SCAN-D4": 56.5, "LC-ωPBE-D3(BJ)": 71.8, "ωB97M-V in C-PCM": 68.1}, {"member": "Si(OH)₃–NH₂", "note": "Associative. Its zero leaves out the coming together of HF and H₃PO₄ from a dilute bath, whose free energy is +3 kJ/mol by ωB97M-V at 1 mol/L, from three waters round each.", "ωB97M-V": 24.6, "PBE0-D3(BJ)": 26.8, "r²SCAN-D4": 26.5, "LC-ωPBE-D3(BJ)": 31.6, "ωB97M-V in C-PCM": 21.0}], "agreement": {"margin": 4.0, "all methods": {"on_each_member's_sign": {"agree": 4, "disagree": 0}, "on_each_pair's_order": {"agree": 5, "disagree": 0, "too_close_to_tell": 1}}, "PBE0-D3(BJ) against ωB97M-V": {"on_each_member's_sign": {"agree": 4, "disagree": 0}, "on_each_pair's_order": {"agree": 5, "disagree": 0, "too_close_to_tell": 1}, "mean_difference": 0.675, "mean_absolute_difference_as_percent_of_the_mean_size": 5.1, "mean_absolute_difference_in_changes_between_members_as_percent_of_their_mean_size": 18.5}, "r²SCAN-D4 against ωB97M-V": {"on_each_member's_sign": {"agree": 4, "disagree": 0}, "on_each_pair's_order": {"agree": 5, "disagree": 0, "too_close_to_tell": 1}, "mean_difference": -1.73, "mean_absolute_difference_as_percent_of_the_mean_size": 6.3, "mean_absolute_difference_in_changes_between_members_as_percent_of_their_mean_size": 21.2}, "LC-ωPBE-D3(BJ) against ωB97M-V": {"on_each_member's_sign": {"agree": 4, "disagree": 0}, "on_each_pair's_order": {"agree": 5, "disagree": 0, "too_close_to_tell": 1}, "mean_difference": 4.12, "mean_absolute_difference_as_percent_of_the_mean_size": 10.6, "mean_absolute_difference_in_changes_between_members_as_percent_of_their_mean_size": 29.9}, "ωB97M-V in C-PCM against ωB97M-V": {"on_each_member's_sign": {"agree": 4, "disagree": 0}, "on_each_pair's_order": {"agree": 5, "disagree": 0, "too_close_to_tell": 1}, "mean_difference": 4.17, "mean_absolute_difference_as_percent_of_the_mean_size": 14.0, "mean_absolute_difference_in_changes_between_members_as_percent_of_their_mean_size": 48.3}}}, {"quantity": "the path's highest free energy above the separate reactants at 25 °C, in kJ/mol", "methods_and_checks": ["Each cluster is a free molecule, whose name gives the bond that breaks after a dash, or as atoms 1 and 2 of its SMILES, and one step's rate isn't a film's etch rate. The functionals' values are def2-TZVPD single points by PySCF 2.15.1, in SMD water unless another continuum is named, on B3LYP-D4's structures, which a learned potential proposed, and with B3LYP-D4's vibrations. Any CCSD(T) is Psi4 1.11's DLPNO, with MP2's correction to the basis limit and ωB97M-V's solvation. The separate reactants are the cluster alone, and the etchant with its waters, each at 1 mol/L but for water, which is pure. Every method's barrier is along the path whose top is the lowest found by ωB97M-V, though it may start from a minimum beside that path, and every method's highest free energy is on that same path, which needn't be the lowest by the other methods. These calculations missed their check against measurements. ωB97M-V's barriers are 13 kJ/mol (17%) off on average for molecules in water, and order 49 of 53 clearly different pairs rightly, but its differences are about as far off as the measured ones are large. Against films' etch rates it's 27 kJ/mol (30%) off for Si, Ge and their compounds, and 44 (54%) too low for metals' oxides. It orders only 24 of 35 clear pairs of films rightly, and wrongly makes nitride faster than silica in dilute HF, and Ge slower than Si in H₂O₂.", "The etchant's parts start together, and the cost of bringing them together from a dilute bath is left out."], "members": [{"member": "Si(NH₂)₃–NH₂", "ωB97M-V": -8.5, "PBE0-D3(BJ)": -12.1, "r²SCAN-D4": -16.7, "LC-ωPBE-D3(BJ)": -13.1, "ωB97M-V in C-PCM": 12.5}, {"member": "Si(NH₂)₂(OH)–NH₂", "ωB97M-V": -8.2, "PBE0-D3(BJ)": -13.6, "r²SCAN-D4": -20.7, "LC-ωPBE-D3(BJ)": -11.7, "ωB97M-V in C-PCM": -3.7}, {"member": "Si(NH₂)(OH)₂–NH₂", "ωB97M-V": 1.8, "PBE0-D3(BJ)": -3.1, "r²SCAN-D4": -10.4, "LC-ωPBE-D3(BJ)": -2.5, "ωB97M-V in C-PCM": 5.6}, {"member": "Si(OH)₃–NH₂", "ωB97M-V": 1.6, "PBE0-D3(BJ)": 1.3, "r²SCAN-D4": -10.8, "LC-ωPBE-D3(BJ)": 3.9, "ωB97M-V in C-PCM": 6.2}], "agreement": {"margin": 4.0, "all methods": {"on_each_member's_sign": {"agree": 0, "disagree": 3, "too_close_to_tell": 1}, "on_each_pair's_order": {"agree": 2, "disagree": 2, "too_close_to_tell": 2}}, "PBE0-D3(BJ) against ωB97M-V": {"on_each_member's_sign": {"agree": 2, "disagree": 0, "too_close_to_tell": 2}, "on_each_pair's_order": {"agree": 4, "disagree": 0, "too_close_to_tell": 2}, "mean_difference": -3.55, "mean_absolute_difference_as_percent_of_the_mean_size": 70.6, "mean_absolute_difference_in_changes_between_members_as_percent_of_their_mean_size": 40.8}, "r²SCAN-D4 against ωB97M-V": {"on_each_member's_sign": {"agree": 2, "disagree": 0, "too_close_to_tell": 2}, "on_each_pair's_order": {"agree": 4, "disagree": 0, "too_close_to_tell": 2}, "mean_difference": -11.3, "mean_absolute_difference_as_percent_of_the_mean_size": 225.4, "mean_absolute_difference_in_changes_between_members_as_percent_of_their_mean_size": 32.2}, "LC-ωPBE-D3(BJ) against ωB97M-V": {"on_each_member's_sign": {"agree": 2, "disagree": 0, "too_close_to_tell": 2}, "on_each_pair's_order": {"agree": 4, "disagree": 0, "too_close_to_tell": 2}, "mean_difference": -2.52, "mean_absolute_difference_as_percent_of_the_mean_size": 73.1, "mean_absolute_difference_in_changes_between_members_as_percent_of_their_mean_size": 52.8}, "ωB97M-V in C-PCM against ωB97M-V": {"on_each_member's_sign": {"agree": 0, "disagree": 1, "too_close_to_tell": 3}, "on_each_pair's_order": {"agree": 2, "disagree": 2, "too_close_to_tell": 2}, "mean_difference": 8.47, "mean_absolute_difference_as_percent_of_the_mean_size": 168.7, "mean_absolute_difference_in_changes_between_members_as_percent_of_their_mean_size": 127.0}}}]}